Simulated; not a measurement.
{"material": "Pnnm NiSb₂(101) on R-3m CuInO₂(01-12)", "family": "metals on semiconductors and insulators", "design": {"substrate": "CuInO2", "film": "NiSb2", "fit": 1}, "method": "One abrupt interface between two stoichiometric slabs in vacuum, at 0 K, with the film strained to the substrate. Indices are on the axes of each space group's standard setting. Each crystal was relaxed beforehand in r²SCAN+rVV10 in VASP. The learned potential PET-MAD ranked its faces and endings, and with D3 chose the arrangement, and but for magnetic metals and some other magnets set the film's thinning and inner displacements and each slab's far face, which DFT holds as they are. r²SCAN+rVV10 in our DFT code (PAW, 480 eV, dipole correction) relaxed up to 6 Å on each side of the interface, and the same atoms of each slab alone, for up to three pairs of endings. The values are those of the pair with the highest work of separation less the cost of its two cuts, which is the potential's less what the bare slabs gain in DFT. Band edges are those of the unstrained bulk crystals in HSE06, plus any spin–orbit shift from r²SCAN in VASP, lined up by the atoms' potentials in each slab's middle, and followed to the interface along any field there.", "check_against_measurements": {"summary": "The barriers were compared with published measurements on 249 pairs, whatever face was measured and with a pair's two barriers related by its measured gap, and were 0.45 eV off for electrons and 0.53 for holes (root mean square), with the largest misses on wide gaps. Their differences between two substrates under one metal beat predicting none, though for electrons only narrowly without the gaps of over 5 eV, but those between two metals on one substrate didn't: they were 0.44 eV off against 0.38, though 70% of those measured at 0.2 eV or more had the right sign. The works were compared with those of 62 pairs, mostly from liquid drops on ceramics or glass and then raised by 28% (the median by which the solid metals' calculated surface energies exceed their liquids' measured surface tensions), and were 0.76 J/m² too high on average, most of all on nitrides, SiC and diamond, and their differences were worse than predicting none (1.04 against 0.54 J/m²). The dipole is unchecked. Where two metals' barriers were calculated to differ by 0.65 eV or more, the measured difference was typically a third of that, so a ranking of metals is the calculation's, and may not hold in real contacts. The 25 electron barriers that were calculated at 0.6 eV or less, with 1.5 eV or more for holes, were 0.5 eV too low on average. About a fifth of the library was added after this comparison: most of its magnets, ordered alloys and semimetals, every crystal of over 24 atoms, and those with Pr, Nd or a noble gas. Eleven electron barriers with those metals, seven of them Cr's, were then 0.77 eV off, or 0.43 without Cr on BN, which was 2.2 eV too low. Three more were stopped unfinished.", "properties": {"electron barrier": {"bar": "missed, with an error in a change of substrate of 0.63 eV, against a bar of 0.40 and 1.31 for predicting no change", "least_change_taken_as_resolved": "0.65 eV"}, "hole barrier": {"bar": "missed, with an error in a change of substrate of 0.80 eV, against a bar of 0.40 and 1.71 for predicting no change", "least_change_taken_as_resolved": "0.8 eV"}}, "failed": {"a barrier's change between two metals on one substrate": "an error of 0.44 eV, against a bar of 0.40 and 0.38 for predicting no change", "work of separation": "an error in a change of 1.04 J/m², against a bar of 0.45 and 0.54 for predicting no change"}}, "known_limit": "Against measurements of liquid metals on crystals with a gap, this method's works of separation did worse than predicting no change. They are those of ideal, clean faces, and can be many times the measured ones, above all on diamond, SiC and nitrides. Our DFT code often warns that a k-mesh, which is shifted off Γ, lacks the crystal's symmetry. For 107 bulk crystals with that warning, the HSE06 gaps were within 0.1 eV of VASP's. Its effect on the slabs is untested.", "warnings": ["Nothing tests how far the two crystals would react in time, or whether this interface could be grown. Other faces, endings or oxygen contents can give very different values."], "substrate": {"formula": "CuInO2", "space_group": "R-3m", "lattice_lengths_A": [3.299, 3.299, 17.358], "face": "(01-12)", "cells_in_the_ending": 1, "outer_planes_before_relaxing": "O, CuIn at 0.6 Å, O at 1.1 Å, O at 2.7 Å", "on_the_relaxed_bare_face": "each element's outermost atom lies at a depth of 0.0 Å for O, 0.6 Å for Cu and 0.6 Å for In", "hse06_gap_eV": 1.69, "r2scan_rvv10_gap_without_spin_orbit_coupling_eV": 0.66, "spin_orbit_coupling_included": true, "bare_ionisation_energy_eV": 5.67, "bare_electron_affinity_eV": 3.98}, "film": {"formula": "NiSb2", "space_group": "Pnnm", "lattice_lengths_A": [5.172, 6.294, 3.848], "face": "(101)", "cells_in_the_ending": 1, "outer_planes_before_relaxing": "Sb₂, Ni₂ at 0.7 Å, Sb₂ at 1.4 Å", "on_the_relaxed_bare_face": "each element's outermost atom lies at a depth of 0.0 Å for Sb and 0.7 Å for Ni", "note": "The lattice lengths are the unstrained crystal's, and the bare levels the strained film's.", "bare_work_function_eV": 4.75}, "fit": "1 cell of NiSb₂(101) on 2 of CuInO₂(01-12), with [010] along [01-1-1], in 40.2 Å² and 96 atoms; the film is strained by +2.4% and −3.2% in the plane and +0.8% along its normal", "values": {"electron_barrier_eV": 0.59, "hole_barrier_eV": 1.1, "work_of_separation_J_per_m2": 0.86, "shortest_distance_across_A": 2.88, "interface_dipole_eV": 0.18}, "standard_errors": {}, "definitions": {"electron_barrier_eV": "The substrate's conduction edge less the Fermi level.", "hole_barrier_eV": "The Fermi level less the substrate's valence edge.", "work_of_separation_J_per_m2": "The energy to part the interface into two relaxed slabs, with the film still strained.", "shortest_distance_across_A": "The shortest distance between an atom of the substrate and one of the film.", "interface_dipole_eV": "How far joining raises the film's levels against the substrate's, from where a common vacuum level puts them."}, "search": ["the learned potential PET-MAD, with D3's dispersion, relaxed 32 placings, and has a work of separation of 0.96 J/m² for this one", "CuInO₂ ends, before relaxing and in one cell of its face, in O, CuIn at 0.6 Å, O at 1.1 Å, O at 2.7 Å", "NiSb₂ ends, before relaxing and in one cell of its face, in Sb₂, Ni₂ at 0.7 Å, Sb₂ at 1.4 Å"], "other_endings": [], "bonding": "shortest distance across 2.88 Å (Sb–Cu, the film's atom first); contacts within 1.17 times their covalent radii and 0.7 Å of both atoms' shortest: Sb–Cu 5.0 per nm² at 2.88–2.89 Å, Sb–In 2.5 per nm² at 2.89 Å", "structure": {"cell_A": [[0.0, 6.091, 0.0], [-6.599, 0.0, 0.0], [0.0, 0.0, 50.4]], "symbols": "O Cu In O O Cu In O O Cu In O O Cu In O O Cu In O O Cu In O O Cu In O O Cu In O O Cu In O O Cu In O O Cu In O O Cu In O O Cu In O O Cu In O O Cu In O O Cu In O O Cu In O O Cu In O Sb Sb Ni Ni Sb Sb Sb Sb Ni Ni Sb Sb Sb Sb Ni Ni Sb Sb Sb Sb Ni Ni Sb Sb", "substrate_atoms": 72, "positions_from_the_learned_potential_A": [[-0.0, 0.64, 7.66], [-6.6, 5.0, 8.25], [-1.65, 1.77, 8.26], [-6.6, 3.21, 8.68], [-1.65, 1.6, 10.4], [-1.65, 5.95, 10.97], [-0.0, 2.92, 10.87], [-1.65, 4.2, 11.46], [-0.0, 2.47, 13.01], [-0.0, 0.73, 13.59], [-1.65, 3.78, 13.59], [-0.0, 5.08, 14.16], [-1.65, 3.36, 15.73], [-1.65, 1.62, 16.3], [-0.0, 4.67, 16.3], [-1.65, 5.98, 16.87], [-0.0, 4.26, 18.44], [-0.0, 2.52, 19.01], [-1.65, 5.56, 19.01], [-0.0, 0.78, 19.59], [-1.65, 5.15, 21.16], [-1.65, 3.41, 21.73], [-0.0, 0.37, 21.73], [-1.65, 1.67, 22.3], [-0.0, 6.04, 23.87], [-0.0, 4.3, 24.44], [-1.65, 1.26, 24.44], [-3.3, 2.57, 25.02], [-1.65, 0.82, 26.56], [-1.65, 5.18, 27.12], [-0.01, 2.13, 27.16], [-1.64, 3.45, 27.69], [-0.05, 1.72, 29.27], [-3.16, 6.06, 29.79], [-1.65, 3.09, 29.89], [-3.29, 4.32, 30.29], [-3.3, 0.64, 7.66], [-3.3, 5.0, 8.25], [-4.95, 1.77, 8.26], [-3.3, 3.21, 8.68], [-4.95, 1.6, 10.4], [-4.95, 5.95, 10.97], [-3.3, 2.92, 10.87], [-4.95, 4.2, 11.46], [-3.3, 2.47, 13.01], [-3.3, 0.73, 13.59], [-4.95, 3.78, 13.59], [-3.3, 5.08, 14.16], [-4.95, 3.36, 15.73], [-4.95, 1.62, 16.3], [-3.3, 4.67, 16.3], [-4.95, 5.98, 16.87], [-3.3, 4.26, 18.44], [-3.3, 2.52, 19.01], [-4.95, 5.56, 19.01], [-3.3, 0.78, 19.59], [-4.95, 5.15, 21.16], [-4.95, 3.41, 21.73], [-3.3, 0.37, 21.73], [-4.95, 1.67, 22.3], [-3.3, 6.04, 23.87], [-3.3, 4.3, 24.44], [-4.95, 1.26, 24.44], [-6.6, 2.57, 25.02], [-4.95, 0.83, 26.57], [-4.94, 5.17, 27.12], [-3.29, 2.15, 27.15], [-4.95, 3.44, 27.69], [-3.25, 1.72, 29.25], [-0.09, 6.07, 29.91], [-4.95, 3.09, 29.85], [-6.59, 4.31, 30.38], [-3.8, 4.68, 42.74], [-0.51, 3.38, 42.74], [-2.74, 2.56, 41.93], [-6.04, 5.49, 41.94], [-1.81, 0.26, 41.51], [-5.11, 1.7, 41.51], [-5.86, 4.7, 39.62], [-2.55, 3.35, 39.62], [-4.88, 2.49, 39.01], [-1.58, 5.57, 39.01], [-3.91, 0.29, 38.32], [-0.61, 1.68, 38.31], [-1.49, 4.72, 36.58], [-4.77, 3.33, 36.58], [-0.51, 2.52, 35.9], [-3.82, 5.54, 35.89], [-6.15, 0.29, 35.26], [-2.83, 1.66, 35.29], [-3.65, 4.77, 33.4], [-0.35, 3.38, 33.47], [-2.66, 2.53, 32.97], [-6.03, 5.62, 32.88], [-1.7, 0.41, 32.15], [-4.94, 1.7, 32.33]], "relaxed_positions_A": [[-0.0, 0.64, 7.66], [-6.6, 5.0, 8.25], [-1.65, 1.77, 8.26], [-6.6, 3.21, 8.68], [-1.65, 1.6, 10.4], [-1.65, 5.95, 10.97], [-0.0, 2.92, 10.87], [-1.65, 4.2, 11.46], [0.0, 2.47, 13.01], [0.0, 0.73, 13.59], [-1.65, 3.78, 13.59], [0.0, 5.08, 14.16], [-1.65, 3.36, 15.73], [-1.65, 1.62, 16.3], [0.0, 4.67, 16.3], [-1.65, 5.98, 16.87], [0.0, 4.26, 18.44], [0.0, 2.52, 19.01], [-1.65, 5.56, 19.01], [0.0, 0.78, 19.59], [-1.65, 5.15, 21.16], [-1.65, 3.41, 21.73], [0.0, 0.37, 21.73], [-1.65, 1.67, 22.3], [0.0, 6.04, 23.87], [0.0, 4.3, 24.44], [-1.65, 1.26, 24.44], [-3.3, 2.57, 25.02], [-1.65, 0.85, 26.57], [-1.64, 5.21, 27.12], [0.0, 2.15, 27.15], [-1.63, 3.48, 27.69], [-0.03, 1.74, 29.28], [-3.2, 6.07, 29.77], [-1.63, 3.13, 29.85], [-3.28, 4.34, 30.31], [-3.3, 0.64, 7.66], [-3.3, 5.0, 8.25], [-4.95, 1.77, 8.26], [-3.3, 3.21, 8.68], [-4.95, 1.6, 10.4], [-4.95, 5.95, 10.97], [-3.3, 2.92, 10.87], [-4.95, 4.2, 11.46], [-3.3, 2.47, 13.01], [-3.3, 0.73, 13.59], [-4.95, 3.78, 13.59], [-3.3, 5.08, 14.16], [-4.95, 3.36, 15.73], [-4.95, 1.62, 16.3], [-3.3, 4.67, 16.3], [-4.95, 5.98, 16.87], [-3.3, 4.26, 18.44], [-3.3, 2.52, 19.01], [-4.95, 5.56, 19.01], [-3.3, 0.78, 19.59], [-4.95, 5.15, 21.16], [-4.95, 3.41, 21.73], [-3.3, 0.37, 21.73], [-4.95, 1.67, 22.3], [-3.3, 6.04, 23.87], [-3.3, 4.3, 24.44], [-4.95, 1.26, 24.44], [-6.6, 2.57, 25.02], [-4.94, 0.85, 26.58], [-4.94, 5.2, 27.15], [-3.29, 2.17, 27.15], [-4.95, 3.46, 27.71], [-3.24, 1.74, 29.26], [-0.04, 6.07, 29.85], [-4.94, 3.1, 29.85], [-6.58, 4.33, 30.4], [-3.86, 4.66, 42.77], [-0.56, 3.36, 42.77], [-2.8, 2.55, 41.96], [-6.1, 5.47, 41.96], [-1.86, 0.25, 41.54], [-5.16, 1.68, 41.54], [-5.91, 4.68, 39.65], [-2.61, 3.33, 39.65], [-4.93, 2.47, 39.03], [-1.64, 5.55, 39.03], [-3.97, 0.27, 38.35], [-0.67, 1.66, 38.34], [-1.53, 4.7, 36.61], [-4.81, 3.31, 36.59], [-0.55, 2.5, 35.94], [-3.86, 5.51, 35.93], [-6.19, 0.28, 35.29], [-2.87, 1.61, 35.3], [-3.65, 4.76, 33.42], [-0.35, 3.37, 33.5], [-2.66, 2.51, 33.0], [-6.02, 5.61, 32.92], [-1.69, 0.38, 32.19], [-4.94, 1.69, 32.38]], "largest_force_eV_per_A": 0.014}, "run_times": ["structure search with the learned potential PET-MAD and D3 (96 atoms): 140 s on 16 vCPUs (Intel Xeon).", "r²SCAN+rVV10 potentials and edges of a bulk crystal in our DFT code (4 atoms): 5 s on 16 vCPUs (AMD EPYC).", "HSE06 band edges of a bulk crystal in our DFT code (4 atoms): 9 s on 16 vCPUs (AMD EPYC).", "r²SCAN+rVV10 relaxation of a slab in our DFT code, 3 runs (24 to 96 atoms): 48 to 493 s each on 16 vCPUs (AMD EPYC).", "r²SCAN+rVV10 single point of a slab in our DFT code, 3 runs (24 to 96 atoms): 75 to 334 s each on 16 vCPUs (AMD EPYC)."]}